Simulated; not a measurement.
{"series": "Adsorption of MeOH on hexagonal La₂O₃(0001)", "what_changes": "how the surface is ended", "about": "These values are gathered from the members' own records, and the series may have further members that aren't given here. A pair of members is compared in the methods that have both. The methods disagree on it if two put it in opposite orders, each by more than any stated margin, and it's otherwise too close to tell if one is within that margin. Signs are counted likewise. A percentage is null where the mean size is within the margin. Agreement between methods doesn't show that they're right.", "quantities": [{"quantity": "adsorption energy, in eV", "methods_and_checks": ["Plane-wave PAW DFT, with one adsorbate in a periodic slab's cell. A learned potential proposed the poses, r²SCAN+rVV10 relaxed the best, and the other functionals took its lowest structure, which they relaxed again on metals and left as it was elsewhere, so another form may be lower in them. Each value is for the lowest structure found in which the adsorbate stays whole, counted from the clean slab and the free adsorbate, and is negative for binding. A member that reacted in every start, or in effect in its lowest structure, is missing. Reactions weren't searched for and no barrier was calculated, so a member with no remark on a lower product may be only metastable too. Members can also differ in their cell, as each one's coverage shows, and unlike surfaces in their slab's thickness and in how fully they're ended."], "members": [{"member": "bare hexagonal La₂O₃(0001)", "note": "0.8 per nm²; O bonded to the surface's La at 2.64 Å, hydrogen-bonded; the search also met a lower product of a reaction, at -0.95 eV in r²SCAN+rVV10", "r²SCAN+rVV10": -0.8, "rev-vdW-DF2": -0.71, "RPBE-D3": -0.62, "HSE06-D3": -0.84, "ωB97M-V": -0.77}, {"member": "fluorinated hexagonal La₂O₃(0001), with 15.0 F per nm²", "note": "0.8 per nm²; O bonded to the surface's La at 2.67 Å, hydrogen-bonded, with 3 La–F bonds of the slab opened; counted from a metastable form of the clean slab; its class is unchecked against measurements", "r²SCAN+rVV10": -0.9, "rev-vdW-DF2": -0.77, "RPBE-D3": -0.74, "HSE06-D3": -0.76, "ωB97M-V": -0.85}, {"member": "hydroxylated hexagonal La₂O₃(0001), with 10.0 OH per nm²", "note": "0.8 per nm²; O bonded to the surface's La at 2.66 Å, hydrogen-bonded, with 1 La–O bond of the slab opened; counted from a metastable form of the clean slab; its class is unchecked against measurements", "r²SCAN+rVV10": -1.09, "rev-vdW-DF2": -0.96, "RPBE-D3": -0.9, "HSE06-D3": -1.08, "ωB97M-V": -1.03}], "agreement": {"margin": 0.05, "all methods": {"on_each_member's_sign": {"agree": 3, "disagree": 0}, "on_each_pair's_order": {"agree": 2, "disagree": 1}}, "rev-vdW-DF2 against r²SCAN+rVV10": {"on_each_member's_sign": {"agree": 3, "disagree": 0}, "on_each_pair's_order": {"agree": 3, "disagree": 0}, "mean_difference": 0.117, "mean_absolute_difference_as_percent_of_the_mean_size": 12.5, "mean_absolute_difference_in_changes_between_members_as_percent_of_their_mean_size": 13.8}, "RPBE-D3 against r²SCAN+rVV10": {"on_each_member's_sign": {"agree": 3, "disagree": 0}, "on_each_pair's_order": {"agree": 3, "disagree": 0}, "mean_difference": 0.177, "mean_absolute_difference_as_percent_of_the_mean_size": 19.0, "mean_absolute_difference_in_changes_between_members_as_percent_of_their_mean_size": 10.3}, "HSE06-D3 against r²SCAN+rVV10": {"on_each_member's_sign": {"agree": 3, "disagree": 0}, "on_each_pair's_order": {"agree": 2, "disagree": 1}, "mean_difference": 0.0367, "mean_absolute_difference_as_percent_of_the_mean_size": 6.8, "mean_absolute_difference_in_changes_between_members_as_percent_of_their_mean_size": 62.1}, "ωB97M-V against r²SCAN+rVV10": {"on_each_member's_sign": {"agree": 3, "disagree": 0}, "on_each_pair's_order": {"agree": 3, "disagree": 0}, "mean_difference": 0.0467, "mean_absolute_difference_as_percent_of_the_mean_size": 5.0, "mean_absolute_difference_in_changes_between_members_as_percent_of_their_mean_size": 10.3}}}]}